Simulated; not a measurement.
{"title": "Electromigration barriers: the Al interstitial in Al3Nb", "crystal": {"formula": "Al3Nb", "structure": "D022", "space group": "I4/mmm (139)", "r²SCAN conventional cell's edges in Å, and its angles": [3.834, 3.834, 8.579, 90.0, 90.0, 90.0]}, "method": "Plane-wave PAW DFT in our DFT code, in a periodic cell of 108 sites, at the perfect crystal's lattice at 0 K, with no spin–orbit coupling or zero-point energy. The learned potential PET-MAD proposed the starting structures, and gives none of the values. Structures and vibrations are r²SCAN's, without spin, with 0.25 eV of Gaussian smearing and k-points about 0.24 Å⁻¹ apart. Energies are single points on an interpolated mesh that is three times as fine, extrapolated from 0.15 eV of smearing to none, each with a search for lower electronic and magnetic states at 0.39 Å⁻¹. PBEsol and RPBE take those structures, scaled to their own volumes of the crystal. The smooth cutoff's middle is 360 eV in r²SCAN and 360 eV in the others. Each energy is corrected to zero pressure, by r²SCAN's stress and bulk modulus.", "lab_check": "This method missed its lab check. The main method differed from the measured values of 12 energies of vacancies' formation and migration by 12% on average; 5 elements' activation energies of self-diffusion by 3% on average; 5 elements' diffusion coefficients at high temperatures by a factor of 6.9 on average (all too low); 7 tracers' activation energies in compounds by 27% on average (5 too high); and 4 tracers' diffusion coefficients in compounds by a factor of 110 on average (all too low). Those are in Al, Co, Cu, Mo, MoSi2, Ni2Si, Ni3Al, NiAl, TiAl and W, and we found no firm value for Ru, Rh or Ir. Only the compounds' tracers were outside our limits. Compounds were taken as exactly stoichiometric, though a slight excess of one element can move their energies by more than these misses.", "our_tests": "In r²SCAN, in five or six crystals of high symmetry, cells of over twice the size moved 24 single defects' formation energies by 2% on average (0.13 eV at most), and 10 vacancies' barriers by 2% (0.08 eV). One of those cells' 9 searches for an interstitial missed its lowest form, by 0.2 eV. Denser k-points moved such energies by under 1% on average, and prefactors by up to threefold. A second search, on another potential, repeated 20 of 20 defects' barriers, and VASP's single points differed on 13 by under 1% on average (0.04 eV at most). A search can still miss a lower form or route. ", "about": "As this defect travels it carries 1 Al atom with it. A migration barrier is the highest saddle of the lowest route found on which the defect advances without end, over the lowest form that has the same atoms, which needn't lie on that route. How much it carries depends on its number too, so the activation energy adds its formation energy, with atoms taken from or given to the bulk. That is an effective energy at 300 °C, with the chemical potentials that the bulk's single defects set at the exact composition. Rates are from classical harmonic transition-state theory, with the forms in equilibrium with each other, and are poor for barriers under about 0.15 eV. All methods use r²SCAN's vibrations of all the free atoms, in which any mode under 1.0 THz counts as that, but for a saddle's unstable one. Diffusion is that of a walk on the listed hops. A hop with no prefactor of its own takes that of r²SCAN's limiting one, and a form with no vibrations of its own takes the entropy of r²SCAN's lowest. The walk's count of parallel paths can be threefold off. The temperatures stand for a working chip, an accelerated test and the hottest step in making its wiring, at zero pressure. The current's force isn't calculated here. Lengths are in Å, volumes in Å³, charges in e and moments in μB. Bader charges are rough, and are left out where the program found their basins unstable.", "search": {"about": "The potential tried the extra atom's hops, alone and in exchange with a neighbour. The defect could have at most two further misplaced atoms or empty sites, within about 5 Å. It sought no saddle over 7 eV. r²SCAN screened the likely hops by single points, and refined the lowest routes by climbing-image elastic bands.", "on the potential": {"forms": 6, "elastic bands": 10}, "in r²SCAN": {"single points": 4, "relaxations": 1, "elastic bands": 2}}, "effective formation energy of its lowest form, eV": {"r²SCAN": 3.76, "PBEsol": 3.78, "RPBE": 3.64, "spread": "0.14 eV, or 4% of their mean size"}, "supercell": [[0.0, -11.5036, 0.0], [-11.5036, 0.0, 0.0], [5.7518, -5.7518, -12.8679]], "perfect crystal, in r²SCAN": {"Al": {"mean Bader charge": 0.19, "mean Bader volume": 14.07}, "Nb": {"mean Bader charge": -0.58, "mean Bader volume": 20.8}}, "forms, with energies over each method's lowest": [{"form": 1, "energy, eV": {"r²SCAN": 0.0, "PBEsol": 0.0, "RPBE": 0.0}, "in r²SCAN": {"parts": [{"part": "Al interstitial", "neighbours": {"Al": "1 at 2.31, 4 at 2.41", "Nb": "4 at 2.87"}}], "dumbbell": "Al and Al share Al's site, 2.31 Å apart along about ⟨001⟩.", "other atoms far off any site, with that distance": [["Al", 1.15]], "structure": {"elements, in order": "Al82Nb27", "positions": [[-3.849, -11.5179, -4.2465], [-1.9174, -11.7225, -6.3164], [-4.0536, -9.5863, -6.3164], [0.0141, -11.5178, -4.2464], [1.9478, -11.5431, -6.4307], [0.219, -9.5863, -6.3165], [-7.6692, -11.5145, -4.2808], [-5.7824, -11.5431, -6.4306], [-7.6691, -9.5863, -6.434], [-5.741, -9.5863, -0.0083], [-3.831, -9.5864, -2.1458], [-5.7515, -7.6687, -2.1446], [-3.849, -7.6548, -4.2463], [-1.9173, -7.45, -6.3165], [-3.8741, -5.7212, -6.4306], [-1.9174, -9.5864, -0.0087], [-0.0038, -9.5864, -2.1459], [-1.9174, -7.6728, -2.1459], [0.0142, -7.6549, -4.2463], [1.9477, -7.6295, -6.4307], [0.0395, -5.7212, -6.4307], [-9.5972, -9.5863, -0.0083], [-7.6692, -9.5863, -2.1446], [-9.5869, -7.6687, -2.1446], [-7.6692, -7.6583, -4.2809], [-5.7823, -7.6295, -6.4306], [-7.6691, -5.7354, -6.4365], [-1.9173, -13.4293, -8.5786], [0.0395, -13.4513, -10.7265], [-1.9173, -11.7226, -10.8407], [-5.7376, -5.7661, -0.0429], [-3.835, -5.7523, -2.1446], [-5.7556, -3.8346, -2.1434], [-3.8454, -3.8346, -4.2808], [-1.9173, -3.8345, -6.434], [-3.8741, -13.4514, -6.4306], [1.9086, -13.4121, -8.5786], [3.8345, -13.4372, -10.7207], [1.9478, -11.5431, -10.7266], [-1.9174, -5.7626, -0.0083], [0.0003, -5.7523, -2.1446], [-1.9174, -3.8346, -2.1446], [0.0107, -3.8346, -4.2808], [1.9336, -3.8345, -6.4365], [0.0395, -13.4513, -6.4307], [-5.7431, -13.4121, -8.5787], [-3.8741, -13.4514, -10.7266], [-5.7824, -11.5431, -10.7266], [-9.6008, -5.7662, -0.0428], [-7.6692, -5.7482, -2.1434], [-9.5828, -3.8346, -2.1434], [-7.6692, -3.8345, -4.2805], [-5.7682, -3.8345, -6.4365], [-7.6691, -13.4372, -6.4365], [-1.9173, -9.5863, -9.7313], [0.219, -9.5863, -10.8408], [-1.9174, -7.45, -10.8408], [-5.7377, -1.9031, -0.0428], [-3.8351, -1.9169, -2.1446], [-5.7515, -11.504, -2.1446], [1.9258, -9.5863, -8.5787], [3.8346, -9.5863, -10.7232], [1.9478, -7.6295, -10.7265], [-1.9173, -1.9065, -0.0083], [0.0002, -1.9169, -2.1447], [-1.9174, -11.5, -2.1458], [-5.7603, -9.5863, -8.5783], [-4.0537, -9.5864, -10.8407], [-5.7823, -7.6295, -10.7266], [-9.6007, -1.903, -0.043], [-7.6692, -1.921, -2.1434], [-9.5868, -11.504, -2.1446], [-1.9173, -5.7431, -8.5786], [0.0395, -5.7213, -10.7265], [-1.9173, -15.3381, -10.7232], [1.9086, -5.7604, -8.5785], [3.8345, -5.7354, -10.7206], [1.9336, -15.3381, -10.7206], [-5.7431, -5.7604, -8.5785], [-3.8741, -5.7213, -10.7266], [-5.7682, -15.3381, -10.7207], [-1.9173, -9.5863, -7.4261], [-0.0553, -11.4482, -8.5786], [3.8346, -11.5086, -8.5786], [-5.7706, -9.5864, -4.2718], [-3.7792, -7.7243, -8.5786], [-1.9175, -9.5863, -4.3298], [-0.0553, -7.7243, -8.5786], [1.9359, -9.5864, -4.2719], [3.8345, -7.664, -8.5786], [-7.6691, -7.6878, -0.0174], [-5.7598, -5.744, -4.2849], [-3.8396, -3.8345, -8.5786], [-3.8268, -7.6769, -0.0044], [-1.9174, -5.7332, -4.2719], [0.005, -3.8345, -8.5786], [-0.008, -7.677, -0.0044], [1.9249, -5.744, -4.2849], [3.8346, -3.8344, -8.5786], [-7.6692, -3.8346, 0.0405], [-5.7597, -1.9252, -4.2848], [-3.8159, -3.8346, -0.0174], [-1.9174, -1.936, -4.2719], [-0.0187, -3.8346, -0.0174], [1.9249, -1.9251, -4.2849], [-7.6692, 0.0187, -0.0174], [-3.8269, 0.0077, -0.0043], [-0.0079, 0.0078, -0.0044], [-3.7792, -11.4482, -8.5786]]}}}], "hops, with energies likewise": [{"hop": 1, "from form": 1, "to form": 1, "moves": ["Al goes 2.03 Å, from off the sites to Al's site", "Al goes 2.03 Å, from Al's site to off the sites", "Al goes 1.15 Å along about ⟨001⟩, from off the sites to Al's site", "Al goes 1.15 Å along about ⟨001⟩, from Al's site to off the sites"], "saddle, eV": {"r²SCAN": 1.2, "PBEsol": 1.09, "RPBE": 1.04}, "r²SCAN Vineyard prefactor from form 1, THz": 3.4}, {"hop": 2, "from form": 1, "to form": 1, "moves": ["Al goes 2.12 Å, from off the sites to Al's site", "Al goes 2.12 Å, from Al's site to off the sites", "Al goes 1.11 Å along about ⟨001⟩, from off the sites to Al's site", "Al goes 1.11 Å along about ⟨001⟩, from Al's site to off the sites"], "saddle, eV": {"r²SCAN": 1.7, "PBEsol": 1.62, "RPBE": 1.53}, "r²SCAN Vineyard prefactor from form 1, THz": 4.1}], "directions": {"in the basal plane": {"the hops in one period of r²SCAN's route, each in some orientation and sense": [1], "limiting hop": {"r²SCAN": 1, "PBEsol": 1, "RPBE": 1}, "migration barrier, eV": {"r²SCAN": 1.2, "PBEsol": 1.09, "RPBE": 1.04, "spread": "0.16 eV, or 15% of their mean size"}, "activation energy, with its formation, eV": {"r²SCAN": 4.96, "PBEsol": 4.87, "RPBE": 4.67, "spread": "0.29 eV, or 6% of their mean size"}, "r²SCAN migration volume": 3.2, "rates": {"r²SCAN unstable mode, i THz": 3.8, "r²SCAN Vineyard prefactor from form 1, in the fixed cell, THz": 3.4, "prefactor with thermal expansion, as used, THz": 8.7, "log10 of the passages over one such saddle each way, per second, over the number of defects in the lowest form": {"100 °C": {"r²SCAN": -3.3, "PBEsol": -1.8, "RPBE": -1.1, "spread": 2.2}, "300 °C": {"r²SCAN": 2.4, "PBEsol": 3.3, "RPBE": 3.8, "spread": 1.4}, "400 °C": {"r²SCAN": 4.0, "PBEsol": 4.8, "RPBE": 5.2, "spread": 1.2}}}, "log10 of the defect's own diffusion coefficient at 300 °C, in cm²/s": {"r²SCAN": -12.4, "PBEsol": -11.5, "RPBE": -11.0}, "limiting saddle, in r²SCAN": {"moving atoms": [{"element": "Al", "off the straight line": 0.13, "neighbours": {"Al": "1 at 2.37, 2 at 2.39, 1 at 2.49, 1 at 2.69", "Nb": "1 at 2.64, 2 at 2.81"}}, {"element": "Al", "off the straight line": 0.13, "neighbours": {"Al": "1 at 2.37, 2 at 2.39, 1 at 2.49, 1 at 2.69", "Nb": "1 at 2.64, 2 at 2.81"}}, {"element": "Al", "off the straight line": 0.06, "neighbours": {"Al": "1 at 2.49, 1 at 2.55, 2 at 2.58, 1 at 2.60", "Nb": "2 at 2.72, 2 at 2.78"}}, {"element": "Al", "off the straight line": 0.06, "neighbours": {"Al": "1 at 2.49, 1 at 2.55, 2 at 2.58, 1 at 2.60", "Nb": "2 at 2.72, 2 at 2.78"}}], "structure": {"elements, in order": "Al82Nb27", "positions": [[-3.8551, -11.5197, -4.2454], [-2.0407, -11.7813, -6.3775], [-3.8524, -9.5863, -6.4224], [-0.0001, -11.4627, -4.4175], [2.0405, -11.7812, -6.3775], [1.1838, -9.5863, -6.7871], [-7.6486, -11.5197, -4.2454], [-5.7519, -11.5054, -6.4229], [-7.6514, -9.5863, -6.4224], [-5.7519, -9.5863, -0.0019], [-3.8385, -9.5863, -2.1367], [-5.7519, -7.6712, -2.1327], [-3.8551, -7.653, -4.2454], [-2.0407, -7.3914, -6.3776], [-3.9132, -5.6886, -6.43], [-1.9144, -9.5863, -0.0163], [0.0, -9.5863, -2.1709], [-1.9066, -7.6711, -2.1462], [-0.0001, -7.7099, -4.4175], [2.0406, -7.3914, -6.3775], [-0.0001, -5.6988, -6.4268], [-9.5893, -9.5863, -0.0163], [-7.6652, -9.5863, -2.1367], [-9.5972, -7.6711, -2.1462], [-7.6486, -7.653, -4.2454], [-5.7519, -7.6673, -6.4229], [-7.5905, -5.6886, -6.43], [-1.9185, -13.4318, -8.6167], [-0.0001, -13.4384, -10.7245], [-1.9297, -11.5781, -10.7842], [-5.7519, -5.7621, -0.0397], [-3.8338, -5.7516, -2.1332], [-5.7519, -3.8345, -2.1357], [-3.84, -3.8346, -4.2573], [-1.9386, -3.8345, -6.433], [-3.9132, -13.484, -6.43], [1.9183, -13.4318, -8.6166], [3.8491, -13.4361, -10.7278], [1.9296, -11.5781, -10.7843], [-1.907, -5.765, -0.0286], [-0.0001, -5.7693, -2.1508], [-1.9118, -3.8345, -2.136], [-0.0001, -3.8345, -4.2723], [1.9384, -3.8346, -6.433], [0.0, -13.4739, -6.4267], [-5.7519, -13.4178, -8.6143], [-3.8492, -13.4361, -10.7277], [-5.7519, -11.5412, -10.7207], [-9.5967, -5.765, -0.0286], [-7.6699, -5.7516, -2.1332], [-9.5919, -3.8346, -2.136], [-7.6638, -3.8345, -4.2573], [-5.7519, -3.8345, -6.4326], [-7.5906, -13.484, -6.43], [-1.9791, -9.5863, -9.1491], [-0.0001, -9.5863, -10.8384], [-1.9297, -7.5945, -10.7843], [-5.7519, -1.907, -0.0398], [-3.8338, -1.9175, -2.1333], [-5.7519, -11.5014, -2.1328], [1.979, -9.5863, -9.1491], [3.9292, -9.5863, -10.7925], [1.9296, -7.5945, -10.7843], [-1.907, -1.9041, -0.0286], [-0.0001, -1.8998, -2.1508], [-1.9066, -11.5015, -2.1462], [-5.7519, -9.5863, -8.5643], [-3.9293, -9.5863, -10.7925], [-5.7519, -7.6315, -10.7207], [-9.5967, -1.9041, -0.0286], [-7.6699, -1.9175, -2.1332], [-9.5972, -11.5015, -2.1462], [-1.9185, -5.7408, -8.6166], [-0.0001, -5.7342, -10.7246], [-1.924, -15.3381, -10.7267], [1.9183, -5.7408, -8.6167], [3.8491, -5.7365, -10.7277], [1.9238, -15.3381, -10.7267], [-5.7519, -5.7549, -8.6143], [-3.8493, -5.7365, -10.7277], [-5.7519, -15.3381, -10.7324], [-1.1841, -9.5864, -6.7872], [-0.0001, -11.4458, -8.5313], [3.8241, -11.5047, -8.5767], [-5.7519, -9.5863, -4.2854], [-3.8243, -7.6679, -8.5767], [-1.9704, -9.5863, -4.2675], [-0.0001, -7.7269, -8.5312], [1.9702, -9.5863, -4.2675], [3.8242, -7.6679, -8.5767], [-7.6675, -7.6728, 0.0057], [-5.7519, -5.7388, -4.2737], [-3.8425, -3.8345, -8.5799], [-3.8362, -7.6728, 0.0057], [-1.923, -5.7351, -4.2667], [-0.0001, -3.8345, -8.5761], [-0.0001, -7.6771, -0.0029], [1.9229, -5.735, -4.2667], [3.8423, -3.8345, -8.5798], [-7.6751, -3.8345, 0.0084], [-5.7519, -1.9303, -4.2737], [-3.8286, -3.8345, 0.0084], [-1.923, -1.9341, -4.2666], [-0.0001, -3.8345, -0.0047], [1.9229, -1.934, -4.2667], [-7.6675, 0.0037, 0.0057], [-3.8362, 0.0037, 0.0057], [-0.0001, 0.008, -0.0029], [-3.8243, -11.5048, -8.5767]]}}}, "along c": {"the hops in one period of r²SCAN's route, each in some orientation and sense": [2], "limiting hop": {"r²SCAN": 2, "PBEsol": 2, "RPBE": 2}, "migration barrier, eV": {"r²SCAN": 1.7, "PBEsol": 1.62, "RPBE": 1.53, "spread": "0.17 eV, or 10% of their mean size"}, "activation energy, with its formation, eV": {"r²SCAN": 5.47, "PBEsol": 5.4, "RPBE": 5.17, "spread": "0.30 eV, or 6% of their mean size"}, "r²SCAN migration volume": 4.5, "rates": {"r²SCAN unstable mode, i THz": 4.3, "r²SCAN Vineyard prefactor from form 1, in the fixed cell, THz": 4.1, "prefactor with thermal expansion, as used, THz": 15.0, "log10 of the passages over one such saddle each way, per second, over the number of defects in the lowest form": {"100 °C": {"r²SCAN": -9.8, "PBEsol": -8.6, "RPBE": -7.6, "spread": 2.2}, "300 °C": {"r²SCAN": -1.8, "PBEsol": -1.0, "RPBE": -0.3, "spread": 1.5}, "400 °C": {"r²SCAN": 0.4, "PBEsol": 1.1, "RPBE": 1.7, "spread": 1.3}}}, "log10 of the defect's own diffusion coefficient at 300 °C, in cm²/s": {"r²SCAN": -15.9, "PBEsol": -15.2, "RPBE": -14.5}, "limiting saddle, in r²SCAN": {"moving atoms": [{"element": "Al", "off the straight line": 0.12, "neighbours": {"Al": "1 at 2.33, 1 at 2.35, 1 at 2.41, 1 at 2.56, 1 at 2.72", "Nb": "1 at 2.63, 1 at 2.81, 1 at 2.83"}}, {"element": "Al", "off the straight line": 0.12, "neighbours": {"Al": "1 at 2.33, 1 at 2.35, 1 at 2.41, 1 at 2.56, 1 at 2.72", "Nb": "1 at 2.63, 1 at 2.81, 1 at 2.83"}}, {"element": "Al", "off the straight line": 0.06, "neighbours": {"Al": "1 at 2.41, 1 at 2.48, 1 at 2.51, 1 at 2.52, 1 at 2.54", "Nb": "1 at 2.74, 1 at 2.76, 1 at 2.81, 1 at 2.84"}}, {"element": "Al", "off the straight line": 0.06, "neighbours": {"Al": "1 at 2.41, 1 at 2.48, 1 at 2.51, 1 at 2.52, 1 at 2.54", "Nb": "1 at 2.74, 1 at 2.76, 1 at 2.81, 1 at 2.83"}}], "structure": {"elements, in order": "Al82Nb27", "positions": [[-3.8338, -11.4739, -4.3656], [-1.8011, -11.86, -6.364], [-4.0297, -8.3878, -5.8101], [-0.0031, -11.5191, -4.2549], [1.8997, -11.5248, -6.4327], [0.0078, -9.6157, -6.4352], [-7.6705, -11.5023, -4.3018], [-5.6649, -11.4165, -6.4339], [-7.7036, -9.6343, -6.4268], [-5.7564, -9.5973, 0.0236], [-3.8406, -9.6863, -2.0718], [-5.867, -7.674, -2.0593], [-3.828, -7.6095, -3.5386], [-1.7241, -7.4758, -6.434], [-3.864, -5.7439, -6.4327], [-1.9097, -9.5958, 0.0227], [0.0083, -9.6092, -2.1419], [-1.809, -7.6646, -2.0525], [0.0058, -7.6615, -4.2522], [1.9048, -7.6767, -6.4302], [0.0817, -5.67, -6.4339], [-9.5946, -9.5945, 0.0], [-7.6939, -9.6061, -2.1397], [-9.5989, -7.6723, -2.1357], [-7.7165, -7.6615, -4.2327], [-6.1083, -7.5528, -6.5039], [-7.7617, -5.6722, -6.4382], [-1.9098, -13.4682, -8.6352], [0.0248, -13.4383, -10.726], [-1.9223, -11.6187, -10.8085], [-5.7556, -5.7555, 0.0], [-3.8368, -5.6284, -2.0454], [-5.7779, -3.8179, -2.1525], [-3.8501, -3.8507, -4.2956], [-1.925, -3.8469, -6.4377], [-3.8826, -13.4553, -6.4411], [1.923, -13.4115, -8.5906], [3.84, -13.4247, -10.7161], [1.9338, -11.5296, -10.7153], [-1.9042, -5.7444, 0.044], [0.0119, -5.7282, -2.1377], [-1.8982, -3.8224, -2.137], [0.0024, -3.8425, -4.2589], [1.958, -3.7937, -6.4339], [0.0795, -13.5134, -6.4297], [-5.7506, -13.4223, -8.5661], [-3.8544, -13.4456, -10.7282], [-5.7586, -11.5166, -10.716], [-9.5974, -5.7563, -0.0235], [-7.6866, -5.7269, -2.1418], [-9.5823, -3.8228, -2.1427], [-7.6598, -3.8287, -4.2773], [-5.7732, -3.852, -6.4352], [-7.626, -13.3777, -6.4339], [-1.8578, -9.5796, -9.3292], [0.1233, -9.5885, -10.8224], [-1.9129, -7.5607, -10.8154], [-5.7445, -1.904, -0.0439], [-3.8388, -1.9092, -2.158], [-5.7648, -11.5103, -2.1519], [1.901, -9.6018, -8.5723], [3.8425, -9.5905, -10.7099], [1.9293, -7.6499, -10.7309], [-1.9146, -1.9145, 0.0], [0.0066, -1.9159, -2.1385], [-1.9122, -11.5182, -2.1446], [-5.7222, -9.5855, -8.5022], [-3.9346, -9.5923, -10.7961], [-5.7665, -7.6638, -10.7232], [-9.5959, -1.9096, -0.0226], [-7.673, -1.9117, -2.1517], [-9.5892, -11.5118, -2.1493], [-1.9098, -5.7459, -8.6157], [0.0235, -5.7398, -10.7301], [-1.9206, -15.3506, -10.7322], [1.9092, -5.7493, -8.609], [3.8358, -5.7451, -10.7293], [1.9289, -15.334, -10.7252], [-5.7674, -5.7547, -8.613], [-3.8576, -5.7434, -10.726], [-5.7601, -15.3409, -10.7186], [-2.6361, -9.7814, -7.0578], [-0.0322, -11.5077, -8.583], [3.8429, -11.4982, -8.5779], [-5.7854, -9.5394, -4.232], [-3.7946, -7.7015, -8.5469], [-1.9498, -9.5463, -4.321], [-0.0144, -7.683, -8.5964], [1.8947, -9.5965, -4.2918], [3.8007, -7.6703, -8.604], [-7.681, -7.6809, 0.0], [-5.756, -5.7839, -4.2849], [-3.8448, -3.857, -8.576], [-3.8291, -7.6702, -0.0086], [-1.9313, -5.7661, -4.2715], [0.0142, -3.8394, -8.5849], [0.0012, -7.6767, 0.0061], [1.9123, -5.7375, -4.2829], [3.8309, -3.8274, -8.5825], [-7.6703, -3.829, 0.0087], [-5.7465, -1.9088, -4.2899], [-3.8279, -3.8278, 0.0], [-1.9186, -1.951, -4.2639], [0.0006, -3.8278, -0.0004], [1.9243, -1.9208, -4.2853], [-7.6768, 0.0013, -0.006], [-3.8279, 0.0006, 0.0005], [-0.0024, -0.0023, 0.0], [-3.7878, -11.5371, -8.6359]]}}}}, "for reference, copper's vacancy, calculated alike": {"migration barrier, eV": {"r²SCAN": 0.81, "PBEsol": 0.82, "RPBE": 0.69}, "activation energy, with its formation, eV": {"r²SCAN": 1.96, "PBEsol": 2.07, "RPBE": 1.68}}, "run_times": ["r²SCAN relaxation of the crystal, and its stresses in each functional, in our DFT code (4 atoms): 45 s on 16 vCPUs (AMD EPYC).", "r²SCAN relaxation in our DFT code (108 atoms): 7 s on 16 vCPUs (AMD EPYC).", "r²SCAN single point, with a search for lower electronic states, in our DFT code, 3 runs (108 to 109 atoms): 203 to 235 s each on 16 vCPUs (AMD EPYC).", "PBEsol single point, with a search for lower electronic states, in our DFT code, 2 runs (108 to 109 atoms): 15 to 17 s each on one H200.", "RPBE single point, with a search for lower electronic states, in our DFT code, 2 runs (108 to 109 atoms): 11 to 13 s each on one H200.", "r²SCAN vibrations in our DFT code, 5 runs (108 to 109 atoms): 10 to 209 s each on one H200.", "search for forms and paths on a learned potential (109 atoms): 414 s on 16 vCPUs (AMD EPYC).", "r²SCAN single points on proposed structures in our DFT code (109 atoms): 84 s on 16 vCPUs (AMD EPYC).", "r²SCAN relaxation in our DFT code (109 atoms): 7 s on one H200.", "r²SCAN climbing-image elastic band in our DFT code, 2 runs (109 atoms): 187 to 220 s each on 16 vCPUs (AMD EPYC).", "r²SCAN single point, with a search for lower electronic states, in our DFT code (109 atoms): 16 s on one H200.", "PBEsol single point, with a search for lower electronic states, in our DFT code, 2 runs (109 atoms): 127 to 149 s each on 16 vCPUs (AMD EPYC).", "RPBE single point, with a search for lower electronic states, in our DFT code, 2 runs (109 atoms): 122 to 147 s each on 16 vCPUs (AMD EPYC)."]}